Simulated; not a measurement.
{"series": "Adsorption of compounds of Hf on chlorinated monoclinic HfO₂(-111), with 2.3 terminal Cl and 6.9 bridging Cl per nm², beyond DFT", "what_changes": "the ligands", "about": "These values are gathered from the members' own records, and the series may have further members that aren't given here. A pair of members is compared in the methods that have both. The methods disagree on it if two put it in opposite orders, each by more than any stated margin, and it's otherwise too close to tell if one is within that margin. Signs are counted likewise. A percentage is null where the mean size is within the margin. Agreement between methods doesn't show that they're right.", "quantities": [{"quantity": "adsorption energy, in eV", "methods_and_checks": ["Plane-wave PAW DFT, with one adsorbate in a periodic slab's cell. A learned potential proposed the poses, r²SCAN+rVV10 relaxed the best, and the other functionals took its lowest structure, which they relaxed again on metals and left as it was elsewhere, so another form may be lower in them. Each value is for the lowest structure found in which the adsorbate stays whole, counted from the clean slab and the free adsorbate, and is negative for binding. A member that reacted in every start, or in effect in its lowest structure, is missing. Reactions weren't searched for and no barrier was calculated, so a member with no remark on a lower product may be only metastable too. Members can also differ in their cell, as each one's coverage shows, and unlike surfaces in their slab's thickness and in how fully they're ended. The methods beyond DFT are single points on r²SCAN+rVV10's structures. The RPA takes the whole slab and PBEsol's orbitals, and rSE adds renormalised single excitations. A CCSD(T)-corrected value is RPA+rSE's on the slab, or failing that r²SCAN+rVV10's, plus CCSD(T)'s difference from it on a capped cluster."], "members": [{"member": "HfCl4", "note": "0.8 per nm²; Hf bonded to the surface's Cl at 2.82 Å; in r²SCAN+rVV10 its class is unchecked against measurements; in RPA+rSE its class is unchecked against measurements", "RPA+rSE": -0.59, "RPA": -0.46, "r²SCAN+rVV10": -0.55, "rev-vdW-DF2": -0.44, "RPBE-D3": -0.42, "HSE06-D3": -0.78, "ωB97M-V": -0.63}, {"member": "Hf(NMe2)4", "note": "0.8 per nm²; no bond to the surface; in r²SCAN+rVV10 its class is unchecked against measurements; in RPA+rSE its class is unchecked against measurements; a value beyond DFT has a doubt", "RPA+rSE": -0.82, "RPA": -0.44, "r²SCAN+rVV10": -0.72, "rev-vdW-DF2": -0.62, "RPBE-D3": -0.72, "HSE06-D3": -0.9, "ωB97M-V": -0.83}], "agreement": {"margin": 0.05, "all methods": {"on_each_member's_sign": {"agree": 2, "disagree": 0}, "on_each_pair's_order": {"agree": 0, "disagree": 0, "too_close_to_tell": 1}}, "RPA against RPA+rSE": {"on_each_member's_sign": {"agree": 2, "disagree": 0}, "on_each_pair's_order": {"agree": 0, "disagree": 0, "too_close_to_tell": 1}, "mean_difference": 0.255, "mean_absolute_difference_as_percent_of_the_mean_size": 36.2, "mean_absolute_difference_in_changes_between_members_as_percent_of_their_mean_size": 108.7}, "r²SCAN+rVV10 against RPA+rSE": {"on_each_member's_sign": {"agree": 2, "disagree": 0}, "on_each_pair's_order": {"agree": 1, "disagree": 0}, "mean_difference": 0.07, "mean_absolute_difference_as_percent_of_the_mean_size": 9.9, "mean_absolute_difference_in_changes_between_members_as_percent_of_their_mean_size": 26.1}, "rev-vdW-DF2 against RPA+rSE": {"on_each_member's_sign": {"agree": 2, "disagree": 0}, "on_each_pair's_order": {"agree": 1, "disagree": 0}, "mean_difference": 0.175, "mean_absolute_difference_as_percent_of_the_mean_size": 24.8, "mean_absolute_difference_in_changes_between_members_as_percent_of_their_mean_size": 21.7}, "RPBE-D3 against RPA+rSE": {"on_each_member's_sign": {"agree": 2, "disagree": 0}, "on_each_pair's_order": {"agree": 1, "disagree": 0}, "mean_difference": 0.135, "mean_absolute_difference_as_percent_of_the_mean_size": 19.1, "mean_absolute_difference_in_changes_between_members_as_percent_of_their_mean_size": 30.4}, "HSE06-D3 against RPA+rSE": {"on_each_member's_sign": {"agree": 2, "disagree": 0}, "on_each_pair's_order": {"agree": 1, "disagree": 0}, "mean_difference": -0.135, "mean_absolute_difference_as_percent_of_the_mean_size": 19.1, "mean_absolute_difference_in_changes_between_members_as_percent_of_their_mean_size": 47.8}, "ωB97M-V against RPA+rSE": {"on_each_member's_sign": {"agree": 2, "disagree": 0}, "on_each_pair's_order": {"agree": 1, "disagree": 0}, "mean_difference": -0.025, "mean_absolute_difference_as_percent_of_the_mean_size": 3.5, "mean_absolute_difference_in_changes_between_members_as_percent_of_their_mean_size": 13.0}}}]}